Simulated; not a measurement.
{"reaction": "SiHCl3 + SiH4 → SiH2Cl2 + SiH3Cl", "what": "Exchange of ligands in the gas: Cl on Si changes places with H on the Si of SiH4.", "about": "One reaction of two uncharged molecules in the gas. The first is a precursor for atomic layer or chemical vapour deposition, a fragment of one or the product of its earlier exchanges, and the other a co-reactant, etchant, by-product or radical that it may meet. Such reactions run where doses overlap, and are only analogues of those on a surface. The reaction was listed by rule, so the same pair may react faster in another way, and its molecules may never have been made. Each is taken as a monomer, though some, such as BH3 and many of Al's, dimerise. Formulas show which atoms are joined, and no multiple bonds.", "method": {"program": "PySCF 2.15.1, in Gaussian basis sets with density fitting. Elements beyond Kr have scalar-relativistic core potentials, and lighter ones no relativity.", "search": "The learned potential OrbMol-v2 searched each molecule's shapes, conformers and spins. It sought the path from random guesses with the bonds half made, and by drawing the free molecules together, and followed each saddle down on both sides. Isomers of one complex are taken to interconvert freely.", "structures": "The lowest few forms of each molecule and the lowest path's saddles were relaxed in ωB97X-D3(BJ), in def2-TZVP with def2-SVP on C and H. So were that path's intermediates, and the reactants' complex and the deepest one where the potential binds them by over 34 kJ/mol, in one whole spin. That functional also gave the harmonic vibrations (by finite differences), the dipoles, the Mayer bond orders and the Hirshfeld charges, whose free atoms are spherical, spin-restricted Hartree–Fock ones.", "energies": "Single points on those structures in def2-TZVPD, with no counterpoise correction. ωB97M-V is the main method, and each molecule has the spin that is lowest in it. Open shells are unrestricted, and so is a singlet saddle, pair's complex or molecule with a partly filled d shell, where ωB97X-D3(BJ) finds that lower. Those states were tested for stability only in that functional, from which the others start. The d⁰ molecules of Cr, Ru and Os were tested too, unless a doubt says otherwise, but are taken as open shells only where all four functionals prefer that by 8 kJ/mol or more, since exact exchange favours it. Other singlet molecules are restricted and untested. r²SCAN has no exact exchange, and usually puts barriers too low. Spin–orbit coupling is left out, but for the levels of free O, OH and halogen atoms, which are from separate first-order PBE0 runs in our DFT code.", "CCSD(T)": "On restricted Hartree–Fock orbitals with a frozen core, in def2-TZVPP, plus MP2's change on going to def2-QZVPP. It isn't extrapolated to a complete basis. Transition metals' outer s and p shells, and the d shells of Ga to Br and In to I, are correlated in these valence bases with no counterpoise correction, which overbinds their saddles and complexes (by up to 26 kJ/mol, or 39%, in a few tests in MP2).", "thermal_terms": "Ideal gases at 1 bar, of rigid rotors with unscaled harmonic vibrations, each in one conformer. The entropy of modes under about 100 cm⁻¹ is damped by Grimme's formula. All the methods share these terms.", "rates": "Transition-state theory from the free reactants over each saddle, with Eckart's tunnelling. That is in series with their meeting, as hard spheres 5 Å across, and with the products' parting, by detailed balance with such a meeting (or for a single product, with its falling apart at kT/h). They're forward rates, in the limit of high pressure, with any complex in a steady state. An error of 10 kJ/mol changes one eightfold at 300 °C. The shared entropies' error can be tenfold too, and isn't in the spread."}, "known_errors": ["Against measurements on small molecules, ωB97M-V missed three of our five marks. Its reaction enthalpies are off by 7 kJ/mol on average (8%) in 27 cases with no transition metal, which passed, and by 20 (24%) in 14 with one, which missed. Its 16 rates of abstraction are off threefold on average, which passed. Its 12 other rates are off twentyfold, and their changes between like cases by 106%, which missed. The worst are its only two of transition metals: Ti(NMe2)4 with NH3 is ten million times too slow, for no known reason, and Fe(CO)4 with H2, which changes spin, 20,000 times too fast. Its 20 activation energies are off by 7 kJ/mol (42%), which missed. In that order CCSD(T), which lacks that Ti case, is off by 6%, 16%, elevenfold, eightfold and 21%. Four more cases have no calculated rate. Nearly all the rates are of silanes and germanes, and none is of Mo, W, Ru, Rh or Ir, nor of an exchange between centres, a silylation, an addition to an oxo or a transfer of O.", "In 47 random cases with a rate, most of them small, a separate search from other random starts gave one over ten times higher in 1 (2%), by 300,000 times, and over ten times lower in 2.", "DFT refines only the potential's lowest saddle for a stage, unless that fails. "], "molecules": {"SiHCl3": {"spin": "singlet", "reacting_bonds": ["Si–Cl 2.03 Å, order 1.22"], "charges_e": ["Si +0.35"], "dipole_D": 0.83, "symmetry_number": 3}, "SiH4": {"spin": "singlet", "reacting_bonds": ["Si–H 1.48 Å, order 0.96"], "charges_e": ["Si +0.29"], "dipole_D": 0.0, "symmetry_number": 12}, "SiH2Cl2": {"spin": "singlet", "reacting_bonds": ["Si–H 1.47 Å, order 0.94"], "charges_e": ["Si +0.35"], "dipole_D": 1.23, "symmetry_number": 2}, "SiH3Cl": {"spin": "singlet", "reacting_bonds": ["Si–Cl 2.05 Å, order 1.13"], "charges_e": ["Si +0.34"], "dipole_D": 1.34, "symmetry_number": 3}}, "reaction_enthalpy_at_298_K_kJ_mol": {"ωB97M-V": 8.0, "PW6B95-D3(BJ)": 7.4, "PBE0-D3(BJ)": 7.7, "r²SCAN-D4": 9.3, "CCSD(T)": 7.1, "range": "2.2 kJ/mol, of values near zero", "signs": "agree"}, "of_which_zero_point_kJ_mol": 3.7, "reaction_entropy_at_298_K_J_mol_K": 18.9, "ωB97M-V_reaction_free_energy_at_1_bar_kJ_mol": {"100 °C": 1.0, "200 °C": -0.9, "300 °C": -2.6, "400 °C": -4.4}, "paths": [{"whole_spin": "singlet", "tries": 192, "path": "The lowest found. A lower one may exist.", "stages": [{"saddle_between": "the reactants' complex and the products' complex, by descents in DFT", "imaginary_mode_cm-1": "285i", "enthalpy_over_the_free_reactants_at_298_K_kJ_mol": {"ωB97M-V": 188.8, "PW6B95-D3(BJ)": 177.2, "PBE0-D3(BJ)": 173.3, "r²SCAN-D4": 178.6, "CCSD(T)": 198.7, "range": "25.4 kJ/mol, 14% of their mean size", "signs": "agree"}, "of_which_zero_point_kJ_mol": 6.3, "entropy_at_298_K_J_mol_K": -130.0, "parting": ["Si–Cl 2.37 Å, order 0.63", "Si–H 1.65 Å, order 0.43"], "forming": ["Si–H 1.58 Å, order 0.51", "Si–Cl 2.44 Å, order 0.53"], "other_bonds_between_the_two": ["Si–Si 2.91 Å, order 0.20"], "charge_on_the_first_reactants_atoms_e": -0.11, "structure_Å": "Cl 0.00 0.00 0.00; Si 1.52 0.75 1.65; H 1.16 2.10 1.23; Cl 0.49 -0.11 3.18; Cl 3.37 1.18 2.53; Si 1.79 -1.66 0.04; H 0.97 -2.50 0.93; H 2.35 -0.34 0.86; H 1.57 -1.74 -1.42; H 3.21 -2.07 0.22"}]}], "rates": {"°C": [100, 200, 300, 400], "log10_rate_constant_cm3_per_molecule_and_s": {"ωB97M-V": [-39.7, -34.0, -30.2, -27.6], "PW6B95-D3(BJ)": [-38.0, -32.7, -29.1, -26.6], "PBE0-D3(BJ)": [-37.5, -32.2, -28.8, -26.3], "r²SCAN-D4": [-38.2, -32.8, -29.3, -26.8], "CCSD(T)": [-41.1, -35.1, -31.1, -28.3], "range": [3.6, 2.9, 2.3, 2.0]}, "ωB97M-V_log10_chance_per_collision": [-30.3, -24.6, -20.9, -18.3], "ωB97M-V_limited_at_300_°C_by": "a saddle", "ωB97M-V_tunnelling_factor_at_the_highest_saddle": [1.1, 1.0, 1.0, 1.0]}, "run_times": ["search over shapes, conformers and spins, with the learned potential OrbMol-v2, 4 runs (5 atoms): 12 to 15 s each on 4 vCPUs (AMD EPYC, Intel Xeon).", "ωB97X-D3(BJ) relaxations and vibrations, and single points in four functionals, in PySCF (5 atoms): 83 s on 8 vCPUs (Intel Xeon).", "ωB97X-D3(BJ) relaxations and vibrations, and single points in four functionals, in PySCF, 3 runs (5 atoms): 24 to 66 s each on 4 vCPUs (AMD EPYC).", "search for a reaction's path, with the learned potential OrbMol-v2, 2 runs (10 atoms): 248 to 305 s each on 16 vCPUs (AMD EPYC).", "ωB97X-D3(BJ) saddle search and vibrations, and single points in four functionals, in PySCF (10 atoms): 883 s on 8 vCPUs (AMD EPYC).", "CCSD(T) in a triple-zeta basis, and MP2 in that and a quadruple-zeta one, in PySCF (10 atoms): 714 s on 8 vCPUs (AMD EPYC).", "CCSD(T) in a triple-zeta basis, and MP2 in that and a quadruple-zeta one, in PySCF, 4 runs (5 atoms): 24 to 143 s each on 4 vCPUs (AMD EPYC)."]}